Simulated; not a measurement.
{"formula": "RuIrTe4", "space_group": "P2/m", "property": "plasma frequency and Fermi velocity", "method": {"name": "r²SCAN", "program": "The DFT code and BoltzTraP2 26.3.1", "known_error": "In our tests on 28 metals, its plasma frequencies missed the measured ones by 13% in the median and were mostly too high, most of all in the magnets Fe and FeSn, at 1.7 and 2.6 times the measured."}, "notes": ["BoltzTraP2 interpolated the bands from 1024 irreducible k-points. The sums over the Fermi surface are at 300 K, without spin–orbit coupling. The plasma frequency is Drude's, unscreened. All electrons are taken to have one mean free path λ, which isn't calculated. Correlations that make electrons heavier are left out."], "values": {"plasma_frequency_eV": 3.09, "rms_fermi_velocity_1e5_m_per_s": 3.71, "resistivity_times_mean_free_path_1e-16_ohm_m2": 20.3, "lowest_plasma_frequency_eV": 2.86, "highest_plasma_frequency_eV": 3.39, "resistivity_times_mean_free_path_along_best_axis_1e-16_ohm_m2": 18.3, "resistivity_times_mean_free_path_along_worst_axis_1e-16_ohm_m2": 23.2}, "structure": {"cell": {"a": 5.428, "b": 4.076, "c": 6.445, "beta": 90.16}, "sites": [["Ru", "1a", 0, 0, 0], ["Ir", "1h", 0.5, 0.5, 0.5], ["Te", "2m", 0.2223, 0, 0.3651], ["Te", "2n", 0.274, 0.5, 0.8682]], "relaxed_in": "r²SCAN", "starting_structure": "a guess, made by putting other elements into another crystal's structure, and relaxing or resizing it with learned potentials"}, "ground_state": {"method": "r²SCAN", "program": "dft", "energy_above_hull_meV_per_atom": 58, "magnetic_order": "none"}, "notes_on_the_results": {"notes": ["The plasma frequency is 3.39 eV at 23° from the normal to the bc plane, 3.00 along b and 2.86 at 17° from [10−1], with a root mean square of 3.09. On their own k-mesh, these sums have 0.63 states per eV and atom at the Fermi level.", "The resistivity times λ is 18.3 × 10⁻¹⁶ Ω m² at 17° from the normal to the bc plane, 20.1 along b and 23.2 at 17° from c, with a harmonic mean of 20.3."]}, "run_times": {"this_property": ["r²SCAN single point with band energies (6 atoms, 300 k-points, bands at 140 k-points): 18 s on 4 vCPUs (AMD EPYC).", "r²SCAN single point with band energies, 4 runs (6 atoms, 300 k-points): from 10 s (bands at 372 k-points) to 16 s (bands at 1,024 k-points) on 16 vCPUs (AMD EPYC), summing to 47 s.", "BoltzTraP2, band interpolation and Boltzmann transport, 3 runs (6 atoms, 4 bands): from 5 s (140 irreducible k-points) to 7 s (1,024 irreducible k-points) on 4 vCPUs (Intel Xeon), summing to 17 s.", "Together these used 15 vCPU-minutes."]}}